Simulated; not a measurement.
{"series": "Ordered monolayers: R–SH → RS* + H*; bare hexagonal La₂O₃(0001); 2.99 molecules per nm²", "what_changes": "the tail", "about": "These values are gathered from the members' own records, and the series may have further members that aren't given here. A pair of members is compared in the methods that have both. The methods disagree on it if two put it in opposite orders, each by more than any stated margin, and it's otherwise too close to tell if one is within that margin. Signs are counted likewise. A percentage is null where the mean size is within the margin. Agreement between methods doesn't show that they're right.", "quantities": [{"quantity": "the energy of the equation, per molecule, in eV", "methods_and_checks": ["Plane-wave PAW DFT in VASP 6.6.1, at 0 K with no vibrations. rev-vdW-DF2 relaxed the structures, and r²SCAN+rVV10, optB88-vdW and BEEF-vdW are single points on those. These calculations missed our marks against measured monolayers, as their changes of work function are off by 69 to 87%, mostly too negative, and their energies are unchecked. A second, harder search of 55 random layers found a packing over 0.1 eV lower for 3 of them, by up to 0.3 eV (16%). It moved their changes of work function, which depend strongly on the packing, by about 0.14 eV (12%) on average, and by up to 1.6 eV."], "members": [{"member": "R = butyl", "note": "One of the face's O has moved by 1.1 Å under the layer, and the values include that change of the face.", "rev-vdW-DF2": -1.37, "r²SCAN+rVV10": -1.6, "optB88-vdW": -1.52, "BEEF-vdW": -1.07}, {"member": "R = phenyl", "note": "One of the face's O has moved by 1.1 Å under the layer, and the values include that change of the face.", "rev-vdW-DF2": -1.53, "r²SCAN+rVV10": -1.81, "optB88-vdW": -1.68, "BEEF-vdW": -1.08}, {"member": "R = octyl", "note": "One of the face's O has moved by 1.2 Å under the layer, and the values include that change of the face.", "rev-vdW-DF2": -1.62, "r²SCAN+rVV10": -1.85, "optB88-vdW": -1.9, "BEEF-vdW": -1.26}, {"member": "R = 1H,1H,2H,2H-perfluorodecyl", "note": "One of the face's O has moved by 1.2 Å under the layer, and the values include that change of the face.", "rev-vdW-DF2": -1.68, "r²SCAN+rVV10": -2.02, "optB88-vdW": -2.16, "BEEF-vdW": -1.61}, {"member": "R = dodecyl", "note": "One of the face's O has moved by 1.2 Å under the layer, and the values include that change of the face.", "rev-vdW-DF2": -1.98, "r²SCAN+rVV10": -2.22, "optB88-vdW": -2.4, "BEEF-vdW": -1.51}, {"member": "R = octadecyl", "note": "One of the face's O has moved by 1.2 Å under the layer, and the values include that change of the face.", "rev-vdW-DF2": -2.51, "r²SCAN+rVV10": -2.76, "optB88-vdW": -3.15, "BEEF-vdW": -1.96}], "agreement": {"margin": 0.1, "all methods": {"on_each_member's_sign": {"agree": 6, "disagree": 0}, "on_each_pair's_order": {"agree": 11, "disagree": 0, "too_close_to_tell": 4}}, "r²SCAN+rVV10 against rev-vdW-DF2": {"on_each_member's_sign": {"agree": 6, "disagree": 0}, "on_each_pair's_order": {"agree": 13, "disagree": 0, "too_close_to_tell": 2}, "mean_difference": -0.262, "mean_absolute_difference_as_percent_of_the_mean_size": 14.7, "mean_absolute_difference_in_changes_between_members_as_percent_of_their_mean_size": 10.0}, "optB88-vdW against rev-vdW-DF2": {"on_each_member's_sign": {"agree": 6, "disagree": 0}, "on_each_pair's_order": {"agree": 13, "disagree": 0, "too_close_to_tell": 2}, "mean_difference": -0.353, "mean_absolute_difference_as_percent_of_the_mean_size": 19.8, "mean_absolute_difference_in_changes_between_members_as_percent_of_their_mean_size": 50.4}, "BEEF-vdW against rev-vdW-DF2": {"on_each_member's_sign": {"agree": 6, "disagree": 0}, "on_each_pair's_order": {"agree": 11, "disagree": 0, "too_close_to_tell": 4}, "mean_difference": 0.367, "mean_absolute_difference_as_percent_of_the_mean_size": 20.6, "mean_absolute_difference_in_changes_between_members_as_percent_of_their_mean_size": 42.2}}}, {"quantity": "the change of work function, in eV", "methods_and_checks": ["Plane-wave PAW DFT in VASP 6.6.1, at 0 K with no vibrations. rev-vdW-DF2 relaxed the structures, and r²SCAN+rVV10, optB88-vdW and BEEF-vdW are single points on those. These calculations missed our marks against measured monolayers, as their changes of work function are off by 69 to 87%, mostly too negative, and their energies are unchecked. A second, harder search of 55 random layers found a packing over 0.1 eV lower for 3 of them, by up to 0.3 eV (16%). It moved their changes of work function, which depend strongly on the packing, by about 0.14 eV (12%) on average, and by up to 1.6 eV."], "members": [{"member": "R = butyl", "note": "One of the face's O has moved by 1.1 Å under the layer, and the values include that change of the face.", "rev-vdW-DF2": -0.42, "r²SCAN+rVV10": -0.39, "optB88-vdW": -0.41, "BEEF-vdW": -0.31}, {"member": "R = phenyl", "note": "One of the face's O has moved by 1.1 Å under the layer, and the values include that change of the face.", "rev-vdW-DF2": 0.22, "r²SCAN+rVV10": 0.29, "optB88-vdW": 0.24, "BEEF-vdW": 0.33}, {"member": "R = octyl", "note": "One of the face's O has moved by 1.2 Å under the layer, and the values include that change of the face.", "rev-vdW-DF2": -0.24, "r²SCAN+rVV10": -0.18, "optB88-vdW": -0.22, "BEEF-vdW": -0.13}, {"member": "R = 1H,1H,2H,2H-perfluorodecyl", "note": "One of the face's O has moved by 1.2 Å under the layer, and the values include that change of the face.", "rev-vdW-DF2": 1.16, "r²SCAN+rVV10": 1.25, "optB88-vdW": 1.19, "BEEF-vdW": 1.28}, {"member": "R = dodecyl", "note": "One of the face's O has moved by 1.2 Å under the layer, and the values include that change of the face.", "rev-vdW-DF2": -0.25, "r²SCAN+rVV10": -0.19, "optB88-vdW": -0.23, "BEEF-vdW": -0.14}, {"member": "R = octadecyl", "note": "One of the face's O has moved by 1.2 Å under the layer, and the values include that change of the face.", "rev-vdW-DF2": -0.28, "r²SCAN+rVV10": -0.22, "optB88-vdW": -0.26, "BEEF-vdW": -0.17}], "agreement": {"margin": 0.3, "all methods": {"on_each_member's_sign": {"agree": 2, "disagree": 0, "too_close_to_tell": 4}, "on_each_pair's_order": {"agree": 9, "disagree": 0, "too_close_to_tell": 6}}, "r²SCAN+rVV10 against rev-vdW-DF2": {"on_each_member's_sign": {"agree": 2, "disagree": 0, "too_close_to_tell": 4}, "on_each_pair's_order": {"agree": 9, "disagree": 0, "too_close_to_tell": 6}, "mean_difference": 0.0617, "mean_absolute_difference_as_percent_of_the_mean_size": 14.4, "mean_absolute_difference_in_changes_between_members_as_percent_of_their_mean_size": 3.5}, "optB88-vdW against rev-vdW-DF2": {"on_each_member's_sign": {"agree": 2, "disagree": 0, "too_close_to_tell": 4}, "on_each_pair's_order": {"agree": 9, "disagree": 0, "too_close_to_tell": 6}, "mean_difference": 0.02, "mean_absolute_difference_as_percent_of_the_mean_size": 4.7, "mean_absolute_difference_in_changes_between_members_as_percent_of_their_mean_size": 1.1}, "BEEF-vdW against rev-vdW-DF2": {"on_each_member's_sign": {"agree": 2, "disagree": 0, "too_close_to_tell": 4}, "on_each_pair's_order": {"agree": 9, "disagree": 0, "too_close_to_tell": 6}, "mean_difference": 0.112, "mean_absolute_difference_as_percent_of_the_mean_size": 26.1, "mean_absolute_difference_in_changes_between_members_as_percent_of_their_mean_size": 0.5}}}]}